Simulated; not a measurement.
{"film": "amorphous In–Ga–Zn oxide (In:Ga:Zn = 4:1:1)", "defect": "a doubly ionised oxygen vacancy", "series": "Oxygen vacancies in whole cells of amorphous In–Ga–Zn oxides, from film to film", "method": "Plane-wave PAW DFT in our DFT code, at the one k-point (¼, ¼, ¼) and at the film's own fixed lattice. r²SCAN found the structures, with the middle of a smooth cutoff at 330 eV in the searches and then at 540 eV. HSE06, DD-PBE0 and HISS are single points at those structures, at 510 eV. DD-PBE0 has 1/ε∞ = 0.257 of exact exchange, by the film's calculated ε∞, and HISS is a double range-separated hybrid. An even number of electrons was relaxed without spin, and then tested for a lower magnetic state in r²SCAN, but not in the hybrids. \"HSE06, relaxed\" has each structure converged again in HSE06. The search alone was at the k-point (½, ½, ½). A site is named by the metals about its O in the perfect film. A vacancy's site is the O's place that is left over when all O are matched to those by the least movement. The vacancy was relaxed at every O, and again with each near O halfway into it. Further starts came from a learned potential, which relaxed nine hard shakes at every O, and annealed the 16 lowest sites for 16 ps at up to 900 K. The neutral vacancy was relaxed at every O and about the lowest ionised forms, with metals drawn together, but had no anneal of its own, which may raise the level. A neutral form counts only if it keeps its electrons, though one that gives them to the conduction band may lie lower. A minimum or a hop wasn't kept if its atoms that move over 0.5 Å (16 or more, for a neutral form) form a chain across the cell, and so join their own images. A glass can relax for good when it's disturbed. So at low or limiting minima the defect was undone and the film relaxed, and any gain of over 0.05 eV was added back there, and at each minimum that is nearer to that film than to the first. That test can miss a gain, so a low site may still owe some of its depth to one. It can also find a gain that a form hadn't taken, which puts that form too high. A vacancy's O was put back in its own place and in other holes, 24 of them for the lowest sites. Hops between those minima were then tried in rounds, the likeliest to carry the flow first, by nudged elastic bands, and each saddle was converged and relaxed down both sides. It gets the lesser of their gains, and lies no lower than either. A converged elastic band also joins its own ends, at its top, and a low one that failed to was run longer, with twice the images. A band can step over a narrow saddle or a gain, or pass through a minimum or a hop that spans the cell, and so may join its ends too low. A minimum's chain across the cell was counted from the first film. But once the search had ended, up to two refused minima of charge +2 were tested further, if they lay over 0.05 eV under the lowest and had no chain as counted from a film that had relaxed for good. Each was kept if it stayed that low after more tests for a gain, and also after allowing for its change against plain vacancies in a cell four times as large. A gain that those tests found was also added back at any kept minimum that is nearer to its film than to every earlier one. The long-range barrier is the top of the lowest way that was found from a site to its own periodic image, over the cell's lowest site, without the zero-point energy. The diffusivity D is that of one defect in equilibrium on the whole periodic network, as the mean of three axes. The search aims at the lowest way in any direction, so D is often that of one channel, which repeats from cell to cell. Rates are from harmonic transition-state theory with quantum modes and no thermal expansion, times Skodje and Truhlar's tunnelling factor for a parabolic barrier. A prefactor is one saddle's rate divided by exp(−barrier/kT), so it includes the zero-point energy, which the barrier leaves out. Every method's rate has r²SCAN's prefactor, in which any other mode within 15 cm⁻¹ of zero counts as 15. The modes are the whole cell's, at the search's settings. A site's share of the time includes its vibrations' free energy, and a rate from the lowest site counts only for that site's share. Only the sites and saddles that matter most were converged at 540 eV, and have their own hybrids and modes. The rest keep the search's energies, moved as those moved on average, though a hybrid can reorder them by a few tenths of an eV. A linear fit of ours, of the hybrids' energies to interatomic distances, then picked any further minima of charge +2 that a hybrid might put under the lowest, and up to three of those were converged too. One was passed over if it lay in another relaxed film, or if its own or a neighbour's undoing showed a gain in r²SCAN, or by that fit one of over half its depth in a hybrid. No value is the fit's. It also picked saddles to converge, where their assumed heights made a hybrid's way across seem too low or too high. A step's free energy is never taken as lower than that of either end. Where unconverged minima more than halved D in that way, the weightiest were converged too. A missed hop would make D too low, and a missed deeper site too high. A real film also has rarer and deeper sites than one cell, and other defects that trap, so fewer defects should move more slowly there. A formation energy has the Fermi level at the same method's conduction edge, with the atoms at rest, counts O from ½O₂ and H from ½H₂, and has Kumagai and Oba's correction for a charge's images, as the mean over the cell's converged structures at that charge. The level is the Fermi level at which the lowest forms that were found at the two charges tie, wherever they lie in the cell. It's counted from that edge, so one in the gap is negative. D is the vacancy's, as the net flow of O that it carries, and not a tracer's. D at the edge is for the Fermi level at the conduction edge, if the ionised vacancy freely becomes the cell's lowest neutral one, which is assumed not to move. That one's hops would raise it, and a lower neutral form would lower it. It leaves out the charge +1, and the change in vibrations between those two. In, Ga and Zn count as bonded to O within 2.65, 2.35 and 2.5 Å, and to H within 2.45, 2.2 and 2.25. A bond to O is broken or made if it passes that by 0.15 Å on both sides.", "film's_making": "The film is modelled by 7 cubic, periodic and stoichiometric cells of 174 atoms, with no surface and no hydrogen of their own. A learned potential cooled each from a melt, at 10 K/ps from 1,900 to 700 K, at no pressure. 1 more of this film's cells was dropped for beginning to crystallise. r²SCAN relaxed the cells to zero pressure, though a cube keeps a shear stress of about 1 GPa, and aged them: it put a vacancy (neutral, and +2) or a proton at each O, or a hydride beside each metal atom, relaxed, undid that and relaxed again, and kept any form that was over 0.04 eV lower with no O–O or metal–metal bond. A wider search can still find lower ones. A sputtered or ALD film isn't made so, and its structure may differ.", "known_errors": "An ionised vacancy's change fills much of so small a cell, so one cell's figures are rough. In six cells of different compositions, r²SCAN's search went on with more starts at every O, about 65% more hops and a longer anneal at 1,000 K. That found a lower way across in three, by 0.10 to 0.32 eV, and moved the barrier by 0.13 eV (root mean square; 9%) and D at 300 °C by 0.9 of a decade. In 12 cells the lowest site and the two weightiest saddles were converged again in a cell eight times as large, in r²SCAN at the lower cutoff and with no new search. The heights of 19 saddles moved by 0.27 eV (root mean square; 19% of the mean barrier), and by up to 0.8, while 5 didn't converge. None of those cells was of lowered density. A minimum that is nearer to several relaxed films than to the first takes the greatest of their gains, which may be too much. At the search's own sites every method takes r²SCAN's gain, which the lowest has in about a third of the cells. Some of a site's depth in a hybrid may be a gain of the film's that r²SCAN lacks. The remaining tests were of single hops in such films. At the full cutoff and with opposite finite differences, 12 hops' r²SCAN prefactors moved by 0.08 of a decade (root mean square; 20%), but the harmonic approximation itself wasn't tested. At the same structures, 31 r²SCAN barriers differed in VASP by 0.05 eV (root mean square; 6%). Against the RPA at the same structures, 36 barriers of defects with H were on average 12% lower in r²SCAN, and 7 to 8% in HSE06 and DD-PBE0, while HISS's scattered by 12%. For 24 of bare vacancies, the root mean square difference was 5% in HSE06 and DD-PBE0, 10% in r²SCAN and 14% in HISS.", "lab_check": "We found no measured barrier or rate that is known to be this defect's, so these values are unchecked. Models of films' anneals and transistors' drift that were built on like calculations have missed their tests against measurements.", "cell": {"name": "cell 3", "atoms": "In48 Ga12 Zn12 O102", "side_Å": 13.18, "film's_density_g/cm³": 6.37, "defects_per_cm³": "4e+20"}, "search": "763 relaxations and 630 tried hops gave 515 minima and 315 saddles that were kept. Of those, 7 sites and 9 tops were converged at 540 eV and kept, which in r²SCAN at 300 °C have 77% of the defect's time and 93% of the resistance. The main ones are given.", "lowest_sites": [{"site": "O 146 (In3Ga)", "film's_change": {"furthest_move": "O by 1.13 Å", "move_over_0.5_Å": "7 O and 2 In", "bonds_broken": "4 In–O and 1 Zn–O", "bonds_made": "7 In–O and 1 Zn–O"}, "over_the_lowest_eV": {"r²SCAN": 0.0, "HSE06": 0.12, "DD-PBE0": 0.14, "HISS": 0.53, "HSE06, relaxed": 0.08}, "share_of_the_defect's_time_in_r²SCAN": {"100 °C": "52%", "400 °C": "17%"}}, {"site": "O 168 (In3)", "film's_change": {"furthest_move": "O by 1.39 Å", "move_over_0.5_Å": "10 O, 1 In and 2 Zn", "bonds_broken": "7 In–O, 1 Ga–O and 2 Zn–O", "bonds_made": "6 In–O and 2 Zn–O"}, "over_the_lowest_eV": {"r²SCAN": 0.11, "HSE06": 0.21, "DD-PBE0": 0.22, "HISS": 0.52, "HSE06, relaxed": 0.17}, "share_of_the_defect's_time_in_r²SCAN": {"100 °C": "7%", "400 °C": "12%"}}, {"site": "O 168 (In3)", "film's_change": {"furthest_move": "Zn by 2.05 Å", "move_over_0.5_Å": "2 Zn, 12 O and 2 In", "bonds_broken": "7 In–O, 1 Ga–O and 5 Zn–O", "bonds_made": "8 In–O and 5 Zn–O"}, "over_the_lowest_eV": {"r²SCAN": 0.11, "HSE06": 0.38, "DD-PBE0": 0.4, "HISS": 0.94, "HSE06, relaxed": 0.35}, "share_of_the_defect's_time_in_r²SCAN": {"100 °C": "32%", "400 °C": "38%"}}, {"site": "O 75 (In2Zn2)", "film's_change": {"furthest_move": "In by 1.45 Å", "move_over_0.5_Å": "3 In, 5 O and 1 Zn", "bonds_broken": "7 In–O and 1 Zn–O", "bonds_made": "4 In–O and 5 Zn–O"}, "over_the_lowest_eV": {"r²SCAN": 0.24, "HSE06": 0.0, "DD-PBE0": 0.0, "HISS": 0.0, "HSE06, relaxed": 0.0}, "share_of_the_defect's_time_in_r²SCAN": {"100 °C": "0%", "400 °C": "0%"}, "notes": ["The fit picked this site."]}], "lowest_way_across_in_r²SCAN": {"steps": 14, "sites": "O 106 (Ga2Zn), O 140 (In2Ga2), O 107 (In2Zn2), O 148 (InZn2), O 123 (In3), O 132 (In4), O 96 (InGa2), O 106 (Ga2Zn)"}, "limiting_steps": [{"step": "the film rearranges about the defect", "top": "a saddle", "sites": ["Ga2Zn"], "O_moves_Å": 1.51, "film's_change": {"furthest_move": "O by 1.51 Å", "move_over_0.5_Å": "2 O and 1 Zn", "bonds_broken": "3 In–O and 1 Zn–O", "bonds_made": "3 In–O, 1 Ga–O and 1 Zn–O"}, "moving_O's_metals": "Ga at 1.77 Å (4 O), In at 2.03 Å (5 O)", "atoms_within_3.5_Å_of_the_moving_O_xyz": "O 0.00 0.00 0.00; Ga -1.00 -0.05 -1.46; In 0.17 1.38 1.48; Ga -1.77 -1.24 1.20; O -2.37 -1.20 -0.71; O -1.85 0.34 2.18; O 1.98 2.12 0.49; O -0.31 -1.23 -2.76; O 1.75 -2.41 -0.83; O 1.14 0.16 2.89; O -0.62 -2.62 1.61; O -1.90 1.40 -2.13; Zn 2.14 1.81 -1.60; In 1.97 -1.16 -2.42; O 3.16 0.10 -1.12", "imaginary_wavenumber_cm⁻¹": 117, "over_the_lowest_site_eV": {"r²SCAN": 1.17, "HSE06": 1.14, "DD-PBE0": 1.15, "HISS": 1.39, "HSE06, relaxed": 1.12}, "prefactor_from_r²SCAN's_lowest_site_THz": {"100 °C": 1.9, "200 °C": 2.3, "300 °C": 2.6, "400 °C": 2.9}, "share_of_the_network's_resistance_in_r²SCAN": {"100 °C": "46%", "400 °C": "14%"}, "sets_the_barrier_in": ["r²SCAN", "HSE06", "DD-PBE0", "HISS", "HSE06, relaxed"]}, {"step": "O moves into the vacancy", "top": "a saddle", "sites": ["In3Zn", "In4"], "O_moves_Å": 1.52, "film's_change": {"furthest_move": "O by 1.52 Å", "move_over_0.5_Å": "4 O, 1 Ga and 1 In", "bonds_broken": "3 In–O and 1 Ga–O", "bonds_made": "3 In–O and 1 Ga–O"}, "moving_O's_metals": "In at 2.08 Å (5 O), In at 2.16 Å (5 O), In at 2.19 Å (5 O)", "atoms_within_3.5_Å_of_the_moving_O_xyz": "O 0.00 0.00 0.00; In -0.67 -1.87 -0.61; In 0.81 0.56 1.92; In -1.03 1.93 -0.08; Ga 1.91 0.73 -1.30; O 1.76 1.82 0.27; O -2.44 -0.64 -1.00; O -0.45 2.22 1.98; O 2.80 -0.82 -0.83; O 2.29 -0.80 2.10; O -1.24 2.19 -2.18; O 1.25 0.53 -3.21", "imaginary_wavenumber_cm⁻¹": 100, "over_the_lowest_site_eV": {"r²SCAN": 1.24, "HSE06": 1.33, "DD-PBE0": 1.36, "HISS": 1.82, "HSE06, relaxed": 1.31}, "prefactor_from_r²SCAN's_lowest_site_THz": {"100 °C": 8.2, "200 °C": 8.1, "300 °C": 8.1, "400 °C": 8.0}, "share_of_the_network's_resistance_in_r²SCAN": {"100 °C": "36%", "400 °C": "33%"}}, {"step": "O moves into the vacancy", "top": "a saddle", "sites": ["In3", "In4"], "O_moves_Å": 2.23, "film's_change": {"furthest_move": "O by 2.49 Å", "move_over_0.5_Å": "3 O, 1 Ga and 1 In", "bonds_broken": "3 In–O and 1 Ga–O", "bonds_made": "2 In–O and 2 Ga–O"}, "moving_O's_metals": "In at 2.08 Å (5 O), In at 2.11 Å (5 O), In at 2.18 Å (5 O)", "atoms_within_3.5_Å_of_the_moving_O_xyz": "O 0.00 0.00 0.00; In -0.62 -1.86 -0.69; In 0.77 0.48 1.91; In -0.93 1.97 -0.12; Ga 1.99 0.76 -1.32; O 1.83 1.81 0.30; O -2.38 -0.64 -1.07; O -0.31 2.26 1.97; O 2.84 -0.79 -0.81; O 2.35 -0.74 2.13; O -1.15 2.22 -2.21; O -2.99 1.76 0.05; O -0.19 -3.36 0.89", "imaginary_wavenumber_cm⁻¹": 110, "over_the_lowest_site_eV": {"r²SCAN": 1.29, "HSE06": 1.42, "DD-PBE0": 1.45, "HISS": 1.96, "HSE06, relaxed": 1.41}, "prefactor_from_r²SCAN's_lowest_site_THz": {"100 °C": 12.0, "200 °C": 11.0, "300 °C": 11.0, "400 °C": 11.0}, "share_of_the_network's_resistance_in_r²SCAN": {"100 °C": "9%", "400 °C": "18%"}}], "long-range_barrier_eV": {"r²SCAN": 1.17, "HSE06": 1.14, "DD-PBE0": 1.15, "HISS": 1.39, "HSE06, relaxed": 1.12}, "its_range_across_methods": {"eV": 0.27, "percent_of_their_mean": 22}, "that_barrier_plus_the_lowest_site's_formation_energy_eV": {"r²SCAN": 2.9, "HSE06": 2.99, "DD-PBE0": 3.67, "HISS": 4.01, "HSE06, relaxed": 3.06}, "plainly_relaxed_vacancies_over_the_lowest_site_in_r²SCAN_eV": {"least": 0.0, "median": 1.14}, "level_(+2/0)_between_the_lowest_forms,_from_the_conduction_edge_eV": {"r²SCAN": 0.5, "HSE06": 0.36, "DD-PBE0": 0.04, "HISS": 0.18, "HSE06, relaxed": 0.32}, "diffusivity": {"100 °C": {"log10_of_D_in_cm²/s": {"r²SCAN": -17.9, "HSE06": -16.0, "DD-PBE0": -15.9, "HISS": -18.2, "HSE06, relaxed": -16.1}, "range_in_decades": 2.2, "log10_of_D_at_the_edge": {"r²SCAN": -17.9, "HSE06": -16.0, "DD-PBE0": -16.4, "HISS": -18.2, "HSE06, relaxed": -16.1}}, "200 °C": {"log10_of_D_in_cm²/s": {"r²SCAN": -14.6, "HSE06": -13.0, "DD-PBE0": -13.0, "HISS": -14.3, "HSE06, relaxed": -13.2}, "range_in_decades": 1.6, "log10_of_D_at_the_edge": {"r²SCAN": -14.6, "HSE06": -13.0, "DD-PBE0": -13.3, "HISS": -14.3, "HSE06, relaxed": -13.2}}, "300 °C": {"log10_of_D_in_cm²/s": {"r²SCAN": -12.5, "HSE06": -11.2, "DD-PBE0": -11.1, "HISS": -11.7, "HSE06, relaxed": -11.3}, "range_in_decades": 1.3, "log10_of_D_at_the_edge": {"r²SCAN": -12.5, "HSE06": -11.2, "HISS": -11.7, "HSE06, relaxed": -11.3}}, "400 °C": {"log10_of_D_in_cm²/s": {"r²SCAN": -11.0, "HSE06": -9.9, "DD-PBE0": -9.8, "HISS": -9.9, "HSE06, relaxed": -9.9}, "range_in_decades": 1.2, "log10_of_D_at_the_edge": {"r²SCAN": -11.0, "HSE06": -9.9, "DD-PBE0": -10.0, "HISS": -9.9, "HSE06, relaxed": -9.9}}}, "Arrhenius_fit_of_D": {"activation_energy_eV": {"r²SCAN": 1.15, "HSE06": 1.02, "DD-PBE0": 1.02, "HISS": 1.37, "HSE06, relaxed": 1.03}, "log10_of_D0_in_cm²/s": {"r²SCAN": -2.4, "HSE06": -2.2, "DD-PBE0": -2.2, "HISS": 0.3, "HSE06, relaxed": -2.2}}, "notes": ["In the search, the defect was undone at 63 minima of charge +2, and the film gained under 0.05 eV at each.", "Of the minima that the fit picked, 2 were converged and kept; 1 moved away or failed, and had the search's energy instead.", "In r²SCAN the level rests on a shallow neutral vacancy, whose electrons the band would probably take in a larger cell."], "run_times": ["rough r²SCAN relaxations of a search, in our DFT code, 249 runs (174 atoms): 63 to 1,223 s each on 4 vCPUs (AMD EPYC, Intel Xeon).", "rough r²SCAN searches for saddles, from guesses or nudged elastic bands, with their descents, in our DFT code, 210 runs (173 atoms): 833 to 5,412 s each on 4 vCPUs (AMD EPYC, Intel Xeon).", "rough r²SCAN relaxations of a search, in our DFT code, 16 runs (174 atoms): 50 to 241 s each on 8 vCPUs (AMD EPYC, Intel Xeon).", "r²SCAN relaxation and single point, in our DFT code, 8 runs (173 atoms): 171 to 590 s each on 8 vCPUs (AMD EPYC, Intel Xeon).", "single points in HSE06, DD-PBE0, HISS, with the search for lower states, in our DFT code, 11 runs (173 atoms): 768 to 1,625 s each on 16 vCPUs (AMD EPYC, Intel Xeon).", "HSE06 relaxation and single point, in our DFT code, 5 runs (173 atoms): 432 to 732 s each on 16 vCPUs (AMD EPYC, Intel Xeon).", "the whole cell's rough r²SCAN force constants, by finite differences, in our DFT code, 11 runs (173 atoms): 6,667 to 17,903 s each on 4 vCPUs (AMD EPYC, Intel Xeon).", "the whole cell's rough r²SCAN force constants, by finite differences, in our DFT code, 6 runs (173 atoms): 149 to 187 s each on one H100.", "r²SCAN saddle search and single point, in our DFT code, 9 runs (173 atoms): 217 to 614 s each on 8 vCPUs (AMD EPYC, Intel Xeon).", "single points in HSE06, DD-PBE0, HISS, with the search for lower states, in our DFT code, 6 runs (173 atoms): 43 to 54 s each on one H100.", "HSE06 saddle search and single point, in our DFT code, 7 runs (173 atoms): 735 to 1,867 s each on 16 vCPUs (AMD EPYC, Intel Xeon).", "HSE06 saddle search and single point, in our DFT code, 2 runs (173 atoms): 42 to 45 s each on one H100.", "the molecule O₂ in each method, in our DFT code (2 atoms): 58 s on one H200.", "HSE06 relaxation and single point, in our DFT code, 3 runs (173 atoms): 24 to 30 s each on one H100."]}